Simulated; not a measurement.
{"formula": "Ba3CaB24", "space_group": "P4/mmm", "property": "orbital make-up of the electronic states", "method": {"name": "r²SCAN, with Löwdin's projections of the states", "program": "our DFT code", "known_error": "In our tests on 61 crystals, our DFT code and VASP agreed within 0.05 eV on a centre and 1 point on a share nine times in ten, but another choice of orbitals often changes a share by 10 to 60% of itself, and typically moves a centre by 0.1 eV, or by 0.3 for an early metal's d and 0.7 for a metal's p."}, "notes": ["Our DFT code projects the states on free atoms' orbitals, made orthogonal by Löwdin's method, and our own script averages over energy, so counts and shares are approximate.", "A shell's centre is the mean energy of the middle 80% of its filled states, over all its element's atoms, and its marks are the means around their 10% and 90% points. Its count includes its share of the bonds, so a formally empty shell has one too.", "Energies are from the Fermi level, and states are counted down to −17 eV. A shell may have gaps between its marks, so its centre is a mean and needn't be a level. Weight in a distant band can pull a mark far out, and the centre too.", "Densities of states are of both spins, and are converged to about 5%, except beside narrow peaks and in dips. Those at the Fermi level are averaged over about 0.1 eV, so beside a steep edge they take in its tail.", "The rest of the states lies in shells that aren't named, such as most elements' outer s, or in no orbital, as between the atoms. Most metals' empty p shells aren't projected on, so their neighbours' counts and shares take in part of that weight.", "The empty d shells of Ba and Ca are projected on for the shares, and not for the counts.", "The d shells of Ba and Ca are wide enough to take in part of the neighbours' states, so their weight at the Fermi level can be too high.", "These states are calculated without spin–orbit coupling, which would split Ba 5p."], "caution": "The crystal's structure or ground state is in some doubt; see the notes after the results.", "values": {"filled_shells": {"Ba 5p": {"electrons_per_atom": 5.9, "centre_eV": -12.32, "lower_mark_eV": -13.0, "upper_mark_eV": -8.6}, "B 2p": {"electrons_per_atom": 2.5, "centre_eV": -4.17, "lower_mark_eV": -10.9, "upper_mark_eV": -1.3}}, "states_at_the_fermi_level_per_eV_per_atom": 0.011, "mean_states_per_eV_per_atom_in_ranges_from_the_fermi_level": {"−1.5 to 0 eV": 0.2, "−0.3 to 0 eV": 0.035, "0 to 0.3 eV": 0.012, "0 to 1.5 eV": 0.038}, "shares_at_the_fermi_level_percent": {"B 2p": 75, "Ba 5d": 20, "Ca 3d": 4, "the rest": 1}, "states_at_the_fermi_level_per_eV_per_atom_of_its_element": {"Ba 5d": 0.021, "Ca 3d": 0.014, "B 2p": 0.01}}, "structure": {"cell": {"a": 4.236, "c": 16.946}, "sites": [["Ba", "1a", 0, 0, 0], ["Ba", "2g", 0, 0, 0.2523], ["Ca", "1b", 0, 0, 0.5], ["B", "2h", 0.5, 0.5, 0.0519], ["B", "2h", 0.5, 0.5, 0.2001], ["B", "2h", 0.5, 0.5, 0.304], ["B", "2h", 0.5, 0.5, 0.4507], ["B", "8t", 0.2042, 0.5, 0.3784], ["B", "8t", 0.2051, 0.5, 0.126]], "relaxed_in": "r²SCAN", "starting_structure": "a guess, made by putting other elements into another crystal's structure, and relaxing or resizing it with learned potentials"}, "ground_state": {"method": "r²SCAN", "program": "our DFT code", "energy_above_hull_meV_per_atom": 4, "magnetic_order": "none"}, "notes_on_the_results": {"notes": ["Within 1.5 eV of the Fermi level the density of states, per eV and atom and averaged over about 0.1 eV, is highest (0.55) at the lower end of that range. Within 1.5 eV of the Fermi level it is lowest (0.005) at +0.05 eV.", "The remaining notes are on the crystal's structure and ground state.", "The ground state's bands, in r²SCAN, touch or overlap only slightly, and that functional can close a real gap."]}, "run_times": {"this_property": ["Our DFT code, r²SCAN single point with density of states, 2 runs (28 atoms, 243 k-points, 1,024-point k-mesh for the density of states): 26 to 32 s each on 16 vCPUs (AMD EPYC).", "Of these, the runs added for the analysis of the shells (methods run: r²SCAN) used 6.9 vCPU-minutes.", "Of these, the runs added for the analysis of the Fermi level (methods run: r²SCAN) used 8.5 vCPU-minutes.", "A calculation may also rest on runs that weren't added for it."]}}